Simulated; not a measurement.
{"material": "I4/mmm Sr₂ZnN₂(001) on P6₃22 BaAl₂O₄(0001)", "family": "junctions of semiconductors and insulators", "design": {"substrate": "BaAl2O4", "film": "Sr2ZnN2", "fit": 1}, "method": "One abrupt interface between two stoichiometric slabs in vacuum, at 0 K, with the film strained to the substrate. Indices are on the axes of each space group's standard setting. Each crystal was relaxed beforehand in r²SCAN+rVV10 in VASP. The learned potential PET-MAD ranked its faces and endings, and with D3 chose the arrangement, and but for magnetic metals and some other magnets set the film's thinning and inner displacements and each slab's far face, which DFT holds as they are. r²SCAN+rVV10 in our DFT code (PAW, 480 eV, dipole correction) relaxed up to 6 Å on each side of the interface, and the same atoms of each slab alone, for up to three pairs of endings. The values are those of the pair with the highest work of separation less the cost of its two cuts, which is the potential's less what the bare slabs gain in DFT. Band edges are those of the unstrained bulk crystals in HSE06, plus any spin–orbit shift from r²SCAN in VASP, lined up by the atoms' potentials in each slab's middle, and followed to the interface along any field there.", "check_against_measurements": {"summary": "The valence offsets were compared with published measurements on 103 pairs, whatever face was measured, and the conduction offsets on 40, many of them derived from measured gaps. They were 0.91 and 0.93 eV off (root mean square). Half of the valence offsets were within 0.38 eV, but 19 missed by over 1 eV, and the worst by 3.9 eV. Sorted afterwards, those with a face that is said to be made neutral by a partly filled plane, or with a warning of a field, did no better than predicting no change, and those with a gap of over 6 eV were about 1.2 eV off. The work and the dipole are unchecked. About a fifth of the library was added after this comparison: most of its magnets, ordered alloys and semimetals, every crystal of over 24 atoms, and those with Pr, Nd or a noble gas.", "properties": {"valence offset": {"bar": "missed, with a mean error in a change of 0.92 eV, against a bar of 0.35 and 1.76 for predicting no change", "least_change_taken_as_resolved": "0.95 eV"}, "conduction offset": {"bar": "missed, with a mean error in a change of 0.70 eV, against a bar of 0.35 and 1.42 for predicting no change", "least_change_taken_as_resolved": "0.95 eV"}}}, "known_limit": "Our DFT code often warns that a k-mesh, which is shifted off Γ, lacks the crystal's symmetry. For 107 bulk crystals with that warning, the HSE06 gaps were within 0.1 eV of VASP's. Its effect on the slabs is untested.", "warnings": ["Nothing tests how far the two crystals would react in time, or whether this interface could be grown. Other faces, endings or oxygen contents can give very different values."], "caution": "Some of these results are doubtful; see the notes after them.", "substrate": {"formula": "BaAl2O4", "space_group": "P6_322", "lattice_lengths_A": [5.183, 5.183, 8.867], "face": "(0001)", "cells_in_the_ending": 1, "outer_planes_before_relaxing": "Al, O₃ at 0.5 Å, Al at 1.0 Å, BaO at 2.7 Å", "on_the_relaxed_bare_face": "each element's outermost atom lies at a depth of 0.0 Å for Al, 0.2 Å for O and 2.4 Å for Ba", "hse06_gap_eV": 5.63, "r2scan_rvv10_gap_without_spin_orbit_coupling_eV": 4.43, "spin_orbit_coupling_included": true, "bare_ionisation_energy_eV": 7.17, "bare_electron_affinity_eV": 1.54}, "film": {"formula": "Sr2ZnN2", "space_group": "I4/mmm", "lattice_lengths_A": [3.841, 3.841, 12.784], "face": "(001)", "cells_in_the_ending": 1, "outer_planes_before_relaxing": "SrN, Zn at 2.0 Å", "on_the_relaxed_bare_face": "each element's outermost atom lies at a depth of 0.0 Å for Sr, 0.3 Å for N and 2.1 Å for Zn", "note": "The lattice lengths are the unstrained crystal's, and the bare levels the strained film's.", "hse06_gap_eV": 1.62, "r2scan_rvv10_gap_without_spin_orbit_coupling_eV": 1.08, "spin_orbit_coupling_included": true, "bare_ionisation_energy_eV": 1.82, "bare_electron_affinity_eV": 0.2}, "fit": "5 cells of Sr₂ZnN₂(001) on 3 of BaAl₂O₄(0001), with [1-10] along [11-20], in 69.8 Å² and 205 atoms; the film is strained by −0.8% and −4.6% in the plane and +1.5% along its normal", "values": {"valence_offset_eV": 3.16, "conduction_offset_eV": -0.86, "work_of_separation_J_per_m2": 1.73, "shortest_distance_across_A": 1.88, "interface_dipole_eV": -2.2, "alignment": "straddling (type I), with the lower conduction edge in Sr₂ZnN₂ and the higher valence edge in Sr₂ZnN₂"}, "standard_errors": {}, "definitions": {"valence_offset_eV": "The film's valence edge less the substrate's.", "conduction_offset_eV": "The film's conduction edge less the substrate's.", "work_of_separation_J_per_m2": "The energy to part the interface into two relaxed slabs, with the film still strained.", "shortest_distance_across_A": "The shortest distance between an atom of the substrate and one of the film.", "interface_dipole_eV": "How far joining raises the film's levels against the substrate's, from where a common vacuum level puts them."}, "search": ["the learned potential PET-MAD, with D3's dispersion, relaxed 32 placings of 2 pairs of endings, and has a work of separation of 1.73 J/m² for this one", "BaAl₂O₄ ends, before relaxing and in one cell of its face, in Al, O₃ at 0.5 Å, Al at 1.0 Å, BaO at 2.7 Å", "Sr₂ZnN₂ ends, before relaxing and in one cell of its face, in SrN, Zn at 2.0 Å"], "other_endings": ["in the same DFT with BaAl₂O₄ ending in BaO, Al at 1.7 Å, O₃ at 2.2 Å, Al at 2.7 Å, which ranks 1.04 J/m² behind: valence offset +3.89 eV, conduction offset −0.12 eV, dipole −0.45 eV and work of separation 0.69 J/m², with a bare ionisation energy of 6.16 eV for BaAl₂O₄ and Sr–O nearest across (its joined cell's furthest atom, of O, moved 0.65 Å; less sure, for states deep in a bare slab's gap)"], "bonding": "shortest distance across 1.88 Å (N–Al, the film's atom first); contacts within 1.17 times their covalent radii and 0.7 Å of both atoms' shortest: N–Al 4.3 per nm² at 1.88–1.92 Å, Sr–O 15.8 per nm² at 2.44–3.02 Å, Sr–Al 4.3 per nm² at 3.07–3.29 Å", "structure": {"cell_A": [[5.183, 0.0, 0.0], [-2.592, 13.467, 0.0], [0.0, 0.0, 60.48]], "symbols": "Ba O Al O O O Al Ba O Al O O O Al Ba O Al O O O Al Ba O Al O O O Al Ba O Al O O O Al Ba O Al O O O Al Ba O Al O O O Al Ba O Al O O O Al Ba O Al O O O Al Ba O Al O O O Al Ba O Al O O O Al Ba O Al O O O Al Ba O Al O O O Al Ba O Al O O O Al Ba O Al O O O Al Sr N Zn N Sr Sr N Zn N Sr Sr N Zn N Sr Sr N Zn N Sr Sr N Zn N Sr Sr N Zn N Sr Sr N Zn N Sr Sr N Zn N Sr Sr N Zn N Sr Sr N Zn N Sr Sr N Zn N Sr Sr N Zn N Sr Sr N Zn N Sr Sr N Zn N Sr Sr N Zn N Sr Sr N Zn N Sr Sr N Zn N Sr Sr N Zn N Sr Sr N Zn N Sr Sr N Zn N Sr", "substrate_atoms": 105, "positions_from_the_learned_potential_A": [[2.59, 13.47, 7.45], [2.6, 1.5, 7.19], [2.59, 1.5, 8.92], [3.5, 2.91, 9.5], [0.91, 1.58, 9.5], [0.77, 4.5, 9.5], [-0.0, 2.99, 9.98], [5.18, 0.0, 11.72], [0.0, 2.99, 11.72], [-0.0, 2.99, 13.46], [-0.77, 4.49, 13.94], [4.27, 1.58, 13.94], [1.68, 2.91, 13.94], [2.59, 1.5, 14.42], [0.0, 0.0, 16.15], [2.59, 1.5, 16.15], [2.59, 1.5, 17.89], [3.5, 2.91, 18.37], [0.91, 1.58, 18.37], [0.77, 4.49, 18.37], [-0.0, 2.99, 18.85], [0.0, 0.0, 20.59], [-0.0, 2.99, 20.59], [-0.0, 2.99, 22.33], [-0.77, 4.49, 22.8], [4.27, 1.58, 22.8], [1.68, 2.91, 22.8], [2.63, 1.49, 23.31], [-2.46, 13.44, 25.02], [2.89, 1.47, 25.06], [2.86, 1.33, 26.81], [3.86, 2.54, 27.62], [1.17, 1.61, 27.11], [0.65, 4.55, 27.21], [0.41, 2.95, 27.87], [2.59, 4.49, 7.45], [0.01, 5.98, 7.19], [-0.0, 5.99, 8.92], [0.9, 7.4, 9.5], [3.51, 6.07, 9.5], [3.36, 8.99, 9.5], [2.59, 7.48, 9.98], [2.59, 4.49, 11.72], [2.59, 7.48, 11.72], [2.59, 7.48, 13.46], [1.82, 8.98, 13.94], [1.68, 6.07, 13.94], [-0.91, 7.4, 13.94], [-0.0, 5.99, 14.42], [2.59, 4.49, 16.15], [-0.0, 5.99, 16.15], [-0.0, 5.99, 17.89], [0.91, 7.4, 18.37], [3.5, 6.07, 18.37], [3.36, 8.98, 18.37], [2.59, 7.48, 18.85], [2.59, 4.49, 20.59], [2.59, 7.48, 20.59], [2.59, 7.48, 22.33], [1.82, 8.98, 22.8], [1.68, 6.07, 22.8], [-0.91, 7.4, 22.8], [-0.02, 5.98, 23.29], [2.48, 4.49, 25.05], [-0.19, 5.99, 25.04], [-0.27, 5.99, 26.79], [0.68, 7.37, 27.27], [3.25, 6.24, 27.32], [3.23, 8.97, 27.02], [2.32, 7.7, 27.77], [-0.0, 8.98, 7.45], [2.6, 10.47, 7.19], [2.59, 10.48, 8.92], [-1.69, 11.89, 9.5], [0.91, 10.56, 9.5], [3.36, 0.01, 9.5], [-0.0, 11.97, 9.98], [-0.0, 8.98, 11.72], [0.0, 11.97, 11.72], [-0.0, 11.97, 13.46], [-0.77, 13.47, 13.94], [-0.91, 10.56, 13.94], [1.68, 11.89, 13.94], [2.59, 10.47, 14.42], [-0.0, 8.98, 16.15], [2.59, 10.47, 16.15], [2.59, 10.47, 17.89], [-1.68, 11.89, 18.37], [0.91, 10.56, 18.37], [0.77, 13.47, 18.37], [-0.0, 11.97, 18.85], [-0.0, 8.98, 20.59], [-0.0, 11.97, 20.59], [-0.0, 11.97, 22.33], [-0.77, 13.47, 22.8], [-0.91, 10.56, 22.8], [1.68, 11.89, 22.8], [2.58, 10.48, 23.23], [-0.12, 8.93, 24.95], [2.51, 10.57, 24.95], [2.39, 10.44, 26.64], [-1.98, 11.8, 27.33], [0.75, 10.36, 27.24], [0.46, 13.14, 27.37], [-0.31, 11.62, 27.83], [4.36, 0.34, 53.29], [1.76, 0.34, 52.95], [1.76, 0.33, 51.13], [1.76, 0.33, 49.31], [4.35, 0.33, 49.1], [1.76, 0.33, 46.73], [4.35, 0.33, 46.5], [4.35, 0.33, 44.67], [4.35, 0.33, 42.84], [1.76, 0.33, 42.61], [4.35, 0.33, 40.24], [1.76, 0.33, 40.01], [1.76, 0.33, 38.18], [1.76, 0.33, 36.35], [4.35, 0.33, 36.12], [1.74, 0.33, 33.73], [4.34, 0.34, 33.76], [4.32, 0.29, 31.96], [4.23, 0.28, 30.21], [1.49, 0.44, 29.44], [-0.83, 5.72, 53.29], [1.76, 5.72, 52.95], [1.76, 5.72, 51.13], [1.76, 5.72, 49.31], [-0.84, 5.72, 49.1], [1.76, 5.72, 46.73], [-0.83, 5.72, 46.5], [-0.83, 5.72, 44.67], [-0.83, 5.72, 42.84], [1.76, 5.72, 42.61], [-0.83, 5.72, 40.24], [1.76, 5.72, 40.01], [1.76, 5.72, 38.18], [1.76, 5.72, 36.35], [-0.83, 5.72, 36.12], [1.76, 5.73, 33.7], [-0.83, 5.75, 33.72], [-0.84, 5.67, 31.9], [-0.9, 5.41, 30.16], [1.67, 5.45, 29.41], [1.76, 3.03, 53.29], [4.35, 3.03, 52.95], [4.35, 3.03, 51.13], [4.35, 3.02, 49.31], [1.75, 3.03, 49.1], [4.35, 3.03, 46.73], [1.76, 3.03, 46.5], [1.76, 3.03, 44.67], [1.76, 3.02, 42.84], [4.35, 3.03, 42.61], [1.76, 3.03, 40.24], [4.35, 3.03, 40.01], [4.35, 3.03, 38.18], [4.35, 3.02, 36.35], [1.76, 3.03, 36.12], [4.28, 3.04, 33.8], [1.7, 3.03, 33.27], [1.25, 3.03, 31.51], [1.13, 2.93, 29.65], [3.76, 2.87, 30.03], [-0.83, 11.11, 53.29], [1.76, 11.11, 52.95], [1.76, 11.11, 51.13], [1.76, 11.1, 49.31], [-0.84, 11.11, 49.1], [1.76, 11.11, 46.73], [-0.83, 11.11, 46.5], [-0.83, 11.11, 44.67], [-0.83, 11.1, 42.84], [1.76, 11.11, 42.61], [-0.83, 11.11, 40.24], [1.76, 11.11, 40.01], [1.76, 11.11, 38.18], [1.76, 11.1, 36.35], [-0.83, 11.11, 36.12], [1.8, 11.07, 33.7], [-0.8, 11.13, 33.32], [-0.63, 11.2, 31.51], [-0.54, 11.2, 29.67], [2.04, 11.28, 29.56], [1.76, 8.42, 53.29], [-0.83, 8.42, 52.95], [-0.83, 8.41, 51.13], [-0.84, 8.41, 49.31], [1.75, 8.41, 49.1], [-0.83, 8.41, 46.73], [1.76, 8.41, 46.5], [1.76, 8.41, 44.67], [1.76, 8.41, 42.84], [-0.83, 8.41, 42.61], [1.76, 8.41, 40.24], [-0.83, 8.41, 40.01], [-0.83, 8.41, 38.18], [-0.83, 8.41, 36.35], [1.76, 8.41, 36.12], [-0.79, 8.4, 33.63], [1.8, 8.4, 33.23], [2.0, 8.24, 31.41], [2.13, 8.2, 29.58], [-0.43, 8.56, 29.14]], "relaxed_positions_A": [[2.59, 13.47, 7.45], [2.6, 1.5, 7.19], [2.59, 1.5, 8.92], [3.5, 2.91, 9.5], [0.91, 1.58, 9.5], [0.77, 4.5, 9.5], [-0.0, 2.99, 9.98], [5.18, 0.0, 11.72], [0.0, 2.99, 11.72], [0.0, 2.99, 13.46], [-0.77, 4.49, 13.94], [4.27, 1.58, 13.94], [1.68, 2.91, 13.94], [2.59, 1.5, 14.42], [0.0, 0.0, 16.15], [2.59, 1.5, 16.15], [2.59, 1.5, 17.89], [3.5, 2.91, 18.37], [0.91, 1.58, 18.37], [0.77, 4.49, 18.37], [0.0, 2.99, 18.85], [0.0, 0.0, 20.59], [0.0, 2.99, 20.59], [0.0, 2.99, 22.33], [-0.77, 4.49, 22.8], [4.27, 1.58, 22.8], [1.68, 2.91, 22.8], [2.63, 1.49, 23.32], [-2.47, 13.44, 25.05], [2.89, 1.47, 25.06], [2.86, 1.33, 26.82], [3.86, 2.55, 27.61], [1.17, 1.6, 27.1], [0.65, 4.55, 27.2], [0.42, 2.95, 27.87], [2.59, 4.49, 7.45], [0.01, 5.98, 7.19], [0.0, 5.99, 8.92], [0.9, 7.4, 9.5], [3.51, 6.07, 9.5], [3.36, 8.99, 9.5], [2.59, 7.48, 9.98], [2.59, 4.49, 11.72], [2.59, 7.48, 11.72], [2.59, 7.48, 13.46], [1.82, 8.98, 13.94], [1.68, 6.07, 13.94], [-0.91, 7.4, 13.94], [0.0, 5.99, 14.42], [2.59, 4.49, 16.15], [0.0, 5.99, 16.15], [0.0, 5.99, 17.89], [0.91, 7.4, 18.37], [3.5, 6.07, 18.37], [3.36, 8.98, 18.37], [2.59, 7.48, 18.85], [2.59, 4.49, 20.59], [2.59, 7.48, 20.59], [2.59, 7.48, 22.33], [1.82, 8.98, 22.8], [1.68, 6.07, 22.8], [-0.91, 7.4, 22.8], [-0.02, 5.98, 23.3], [2.48, 4.49, 25.08], [-0.18, 5.98, 25.04], [-0.27, 5.99, 26.8], [0.68, 7.37, 27.28], [3.24, 6.24, 27.29], [3.24, 8.98, 27.01], [2.32, 7.71, 27.76], [-0.0, 8.98, 7.45], [2.6, 10.47, 7.19], [2.59, 10.48, 8.92], [-1.69, 11.89, 9.5], [0.91, 10.56, 9.5], [3.36, 0.01, 9.5], [-0.0, 11.97, 9.98], [-0.0, 8.98, 11.72], [0.0, 11.97, 11.72], [0.0, 11.97, 13.46], [-0.77, 13.47, 13.94], [-0.91, 10.56, 13.94], [1.68, 11.89, 13.94], [2.59, 10.47, 14.42], [0.0, 8.98, 16.15], [2.59, 10.47, 16.15], [2.59, 10.47, 17.89], [-1.68, 11.89, 18.37], [0.91, 10.56, 18.37], [0.77, 13.47, 18.37], [0.0, 11.97, 18.85], [0.0, 8.98, 20.59], [0.0, 11.97, 20.59], [0.0, 11.97, 22.33], [-0.77, 13.47, 22.8], [-0.91, 10.56, 22.8], [1.68, 11.89, 22.8], [2.58, 10.48, 23.24], [-0.12, 8.92, 24.98], [2.51, 10.58, 24.96], [2.39, 10.44, 26.64], [-1.98, 11.81, 27.33], [0.75, 10.36, 27.23], [0.45, 13.13, 27.35], [-0.32, 11.62, 27.83], [4.35, 0.35, 53.28], [1.76, 0.35, 52.94], [1.76, 0.35, 51.12], [1.75, 0.34, 49.3], [4.34, 0.34, 49.1], [1.76, 0.35, 46.72], [4.35, 0.35, 46.49], [4.35, 0.34, 44.67], [4.35, 0.34, 42.84], [1.76, 0.34, 42.61], [4.35, 0.35, 40.23], [1.76, 0.35, 40.0], [1.76, 0.34, 38.18], [1.76, 0.34, 36.35], [4.35, 0.34, 36.12], [1.74, 0.34, 33.73], [4.34, 0.34, 33.75], [4.3, 0.3, 31.95], [4.2, 0.3, 30.19], [1.49, 0.44, 29.45], [-0.83, 5.74, 53.28], [1.76, 5.73, 52.94], [1.76, 5.73, 51.12], [1.75, 5.73, 49.3], [-0.84, 5.73, 49.1], [1.76, 5.73, 46.72], [-0.83, 5.73, 46.49], [-0.83, 5.73, 44.67], [-0.83, 5.73, 42.84], [1.76, 5.73, 42.61], [-0.83, 5.73, 40.23], [1.76, 5.73, 40.0], [1.76, 5.73, 38.18], [1.76, 5.73, 36.35], [-0.83, 5.73, 36.12], [1.75, 5.74, 33.69], [-0.84, 5.76, 33.71], [-0.85, 5.69, 31.88], [-0.91, 5.47, 30.13], [1.65, 5.47, 29.42], [1.76, 3.04, 53.28], [4.35, 3.04, 52.94], [4.35, 3.04, 51.12], [4.35, 3.03, 49.3], [1.75, 3.04, 49.1], [4.35, 3.04, 46.72], [1.76, 3.04, 46.49], [1.76, 3.04, 44.67], [1.76, 3.04, 42.84], [4.35, 3.04, 42.61], [1.76, 3.04, 40.23], [4.35, 3.04, 40.0], [4.35, 3.04, 38.18], [4.35, 3.04, 36.35], [1.76, 3.04, 36.12], [4.27, 3.05, 33.8], [1.69, 3.03, 33.27], [1.26, 3.03, 31.51], [1.15, 2.94, 29.64], [3.77, 2.91, 30.03], [-0.83, 11.12, 53.28], [1.76, 11.12, 52.94], [1.76, 11.12, 51.12], [1.75, 11.12, 49.3], [-0.84, 11.12, 49.1], [1.76, 11.12, 46.72], [-0.83, 11.12, 46.49], [-0.83, 11.12, 44.67], [-0.83, 11.12, 42.84], [1.76, 11.12, 42.61], [-0.83, 11.12, 40.23], [1.76, 11.12, 40.0], [1.76, 11.12, 38.18], [1.76, 11.12, 36.35], [-0.83, 11.12, 36.12], [1.8, 11.09, 33.71], [-0.79, 11.14, 33.32], [-0.62, 11.2, 31.51], [-0.56, 11.19, 29.66], [2.03, 11.26, 29.58], [1.76, 8.43, 53.28], [-0.83, 8.43, 52.94], [-0.84, 8.43, 51.12], [-0.84, 8.42, 49.3], [1.75, 8.42, 49.1], [-0.83, 8.43, 46.72], [1.76, 8.43, 46.49], [1.76, 8.42, 44.67], [1.76, 8.42, 42.84], [-0.83, 8.42, 42.61], [1.76, 8.43, 40.23], [-0.83, 8.43, 40.0], [-0.83, 8.42, 38.18], [-0.83, 8.42, 36.35], [1.76, 8.42, 36.12], [-0.78, 8.41, 33.64], [1.81, 8.42, 33.21], [2.01, 8.26, 31.4], [2.12, 8.23, 29.56], [-0.44, 8.54, 29.18]], "largest_force_eV_per_A": 0.07}, "notes_on_the_results": {"warnings": ["In the slab of Sr₂ZnN₂, the elements' potentials have shifted from the bulk's by amounts that differ by 0.26 eV, and their mean places its edges.", "Alone, the slab of Sr₂ZnN₂ has states deep in its gap, as a face that isn't fully reconstructed does. Its bare levels, the dipole and the work may therefore be far from a real surface's, and so may the line-up where the crystals hardly bond."]}, "run_times": ["structure search with the learned potential PET-MAD and D3 (205 atoms): 443 s on 16 vCPUs (AMD EPYC).", "r²SCAN+rVV10 potentials and edges of a bulk crystal in our DFT code, 2 runs (5 to 14 atoms): 4 to 6 s each on 16 vCPUs (AMD EPYC).", "HSE06 band edges of a bulk crystal in our DFT code, 2 runs (5 to 14 atoms): 6 to 11 s each on 16 vCPUs (AMD EPYC).", "r²SCAN+rVV10 relaxation of a slab in our DFT code, 5 runs (100 to 205 atoms): 1,068 to 5,017 s each on 16 vCPUs (AMD EPYC, Intel Xeon).", "r²SCAN+rVV10 single point of a slab in our DFT code, 3 runs (100 to 205 atoms): 176 to 1,200 s each on 16 vCPUs (AMD EPYC).", "r²SCAN+rVV10 relaxation of a slab in our DFT code, 2 runs (105 atoms): 81 to 95 s each on 16 vCPUs (AMD EPYC).", "r²SCAN+rVV10 single point of a slab in our DFT code, 2 runs (105 atoms): 45 to 81 s each on 16 vCPUs (AMD EPYC, Intel Xeon)."]}